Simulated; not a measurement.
{"material": "P-1 In₄Sn₃O₁₂(001) on P4/nmm NaMgAs(001)", "family": "junctions of semiconductors and insulators", "design": {"substrate": "NaMgAs", "film": "In4Sn3O12", "fit": 1}, "method": "One abrupt interface between two stoichiometric slabs in vacuum, at 0 K, with the film strained to the substrate. Indices are on the axes of each space group's standard setting. Each crystal was relaxed beforehand in r²SCAN+rVV10 in VASP. The learned potential PET-MAD ranked its faces and endings, and with D3 chose the arrangement, and but for magnetic metals and some other magnets set the film's thinning and inner displacements and each slab's far face, which DFT holds as they are. r²SCAN+rVV10 in our DFT code (PAW, 480 eV, dipole correction) relaxed up to 6 Å on each side of the interface, and the same atoms of each slab alone, for up to three pairs of endings. The values are those of the pair with the highest work of separation less the cost of its two cuts, which is the potential's less what the bare slabs gain in DFT. Band edges are those of the unstrained bulk crystals in HSE06, plus any spin–orbit shift, lined up by the atoms' potentials in each slab's middle, and followed to the interface along any field there. The spin–orbit shifts of NaMgAs and In₄Sn₃O₁₂ are from r²SCAN in VASP.", "check_against_measurements": {"summary": "The valence offsets were compared with published measurements on 103 pairs, whatever face was measured, and the conduction offsets on 40, many of them derived from measured gaps. They were 0.91 and 0.93 eV off (root mean square). Half of the valence offsets were within 0.38 eV, but 19 missed by over 1 eV, and the worst by 3.9 eV. Sorted afterwards, those with a face that is said to be made neutral by a partly filled plane, or with a warning of a field, did no better than predicting no change, and those with a gap of over 6 eV were about 1.2 eV off. The work and the dipole are unchecked. About a fifth of the library was added after this comparison: most of its magnets, ordered alloys and semimetals, every crystal of over 24 atoms, and those with Pr, Nd or a noble gas.", "properties": {"valence offset": {"bar": "missed, with a mean error in a change of 0.92 eV, against a bar of 0.35 and 1.76 for predicting no change", "least_change_taken_as_resolved": "0.95 eV"}, "conduction offset": {"bar": "missed, with a mean error in a change of 0.70 eV, against a bar of 0.35 and 1.42 for predicting no change", "least_change_taken_as_resolved": "0.95 eV"}}}, "warnings": ["Only those faces of In₄Sn₃O₁₂ that have small cells were tried, so it may have one of lower energy.", "In₄Sn₃O₁₂ is an ordered cell, which stands for a crystal whose mixed atoms are usually disordered.", "Nothing tests how far the two crystals would react in time, or whether this interface could be grown. Other faces, endings or oxygen contents can give very different values."], "caution": "Some of these results are doubtful; see the notes after them.", "substrate": {"formula": "NaMgAs", "space_group": "P4/nmm", "lattice_lengths_A": [4.365, 4.365, 7.084], "face": "(001)", "cells_in_the_ending": 1, "outer_planes_before_relaxing": "Na, As at 1.0 Å, Mg₂ at 2.6 Å", "on_the_relaxed_bare_face": "each element's outermost atom lies at a depth of 0.0 Å for Na, 0.9 Å for As and 2.5 Å for Mg", "hse06_gap_eV": 1.76, "r2scan_rvv10_gap_without_spin_orbit_coupling_eV": 1.73, "spin_orbit_coupling_included": true, "bare_ionisation_energy_eV": 3.19, "bare_electron_affinity_eV": 1.44}, "film": {"formula": "In4Sn3O12", "space_group": "P-1", "lattice_lengths_A": [6.178, 6.266, 12.492], "face": "(001)", "cells_in_the_ending": 1, "outer_planes_before_relaxing": "InO, O at 0.5 Å, SnO at 1.3 Å, InO₂ at 1.9 Å (the cut goes through a plane of InO₂, and leaves it partly filled, with InO)", "on_the_relaxed_bare_face": "each element's outermost atom lies at a depth of 0.0 Å for O, 0.5 Å for In and 1.5 Å for Sn", "note": "The lattice lengths are the unstrained crystal's, and the bare levels the strained film's.", "hse06_gap_eV": 2.77, "r2scan_rvv10_gap_without_spin_orbit_coupling_eV": 1.78, "spin_orbit_coupling_included": true, "bare_ionisation_energy_eV": 8.29, "bare_electron_affinity_eV": 5.51}, "fit": "3 cells of In₄Sn₃O₁₂(001) on 6 of NaMgAs(001), with [1-10] along [120], in 114.3 Å² and 336 atoms; the film is strained by +4.5% and −4.5% in the plane and +0.0% along its normal", "values": {"valence_offset_eV": -3.1, "conduction_offset_eV": -2.08, "work_of_separation_J_per_m2": 1.15, "shortest_distance_across_A": 2.13, "interface_dipole_eV": 1.99, "alignment": "a broken gap (type III), with the lower conduction edge in In₄Sn₃O₁₂ and the higher valence edge in NaMgAs"}, "standard_errors": {"valence_offset_eV": 0.2, "conduction_offset_eV": 0.2, "interface_dipole_eV": 0.2}, "definitions": {"valence_offset_eV": "The film's valence edge less the substrate's.", "conduction_offset_eV": "The film's conduction edge less the substrate's.", "work_of_separation_J_per_m2": "The energy to part the interface into two relaxed slabs, with the film still strained.", "shortest_distance_across_A": "The shortest distance between an atom of the substrate and one of the film.", "interface_dipole_eV": "How far joining raises the film's levels against the substrate's, from where a common vacuum level puts them.", "standard_errors": "Rough allowances for tied endings, a field in a slab, charge in r²SCAN's bands or a semimetal's gap on the k-mesh. They aren't statistical, and leave out the method's own error."}, "search": ["the learned potential PET-MAD, with D3's dispersion, relaxed 30 placings of 3 pairs of endings, and has a work of separation of 1.33 J/m² for this one", "NaMgAs ends, before relaxing and in one cell of its face, in Na, As at 1.0 Å, Mg₂ at 2.6 Å", "In₄Sn₃O₁₂ ends, before relaxing and in one cell of its face, in InO, O at 0.5 Å, SnO at 1.3 Å, InO₂ at 1.9 Å (the cut goes through a plane of InO₂, and leaves it partly filled, with InO)"], "other_endings": ["in the same DFT with In₄Sn₃O₁₂ ending in SnO₂, InO at 0.6 Å, O at 1.4 Å, InO at 1.9 Å, which ranks 0.05 J/m² behind: valence offset −2.94 eV, conduction offset −1.92 eV, dipole +1.84 eV and work of separation 0.92 J/m², with a bare ionisation energy of 7.97 eV for In₄Sn₃O₁₂ and O–Na nearest across (its joined cell's furthest atom, of Na, moved 2.72 Å; less sure, for a field in a slab, charge in r²SCAN's own bands, a rearranged joined cell and the start of a reaction or of mixing)", "in the same DFT with In₄Sn₃O₁₂ ending in InO₂, SnO at 0.7 Å, O at 1.5 Å, InO at 1.9 Å, which ranks 0.11 J/m² behind: valence offset −2.94 eV, conduction offset −1.92 eV, dipole +1.95 eV and work of separation 1.01 J/m², with a bare ionisation energy of 8.09 eV for In₄Sn₃O₁₂ and O–Na nearest across (its joined cell's furthest atom, of Na, moved 1.69 Å; less sure, for charge in r²SCAN's own bands and a rearranged joined cell)"], "bonding": "shortest distance across 2.13 Å (O–Na, the film's atom first); contacts within 1.17 times their covalent radii and 0.7 Å of both atoms' shortest: O–Na 11.4 per nm² at 2.13–2.55 Å, In–As 1.7 per nm² at 2.60–2.64 Å", "structure": {"cell_A": [[4.365, 8.731, 0.0], [-8.731, 8.731, 0.0], [0.0, 0.0, 60.48]], "symbols": "Na As Mg Mg As Na Na As Mg Mg As Na Na As Mg Mg As Na Na As Mg Mg As Na Na As Mg Mg As Na Na As Mg Mg As Na Na As Mg Mg As Na Na As Mg Mg As Na Na As Mg Mg As Na Na As Mg Mg As Na Na As Mg Mg As Na Na As Mg Mg As Na Na As Mg Mg As Na Na As Mg Mg As Na Na As Mg Mg As Na Na As Mg Mg As Na Na As Mg Mg As Na Na As Mg Mg As Na O Sn O O In O In O Sn O O O O Sn O In O In O O Sn O O In O O Sn In O O O O In Sn O O In O O Sn O O In O In O Sn O O O O Sn O In O In O O Sn O O In O O Sn In O O O O In Sn O O In O O Sn O O In O In O Sn O O O O Sn O In O In O O Sn O O In O O Sn In O O O O In Sn O O In O O Sn O O In O In O Sn O O O O Sn O In O In O O Sn O O In O O Sn In O O O O In Sn O O In O O Sn O O In O In O Sn O O O O Sn O In O In O O Sn O O In O O Sn In O O O O In Sn O O In O O Sn O O In O In O Sn O O O O Sn O In O In O O Sn O O In O O Sn In O O O O In Sn O O In O", "substrate_atoms": 108, "positions_from_the_learned_potential_A": [[-4.37, 6.55, 7.93], [-2.19, 4.37, 8.85], [-0.01, 13.1, 10.41], [-2.19, 6.55, 10.41], [-4.37, 6.55, 11.94], [-2.18, 4.37, 12.95], [-4.37, 6.55, 14.86], [-2.18, 4.37, 15.91], [-0.0, 13.1, 17.45], [-2.18, 6.55, 17.45], [-4.37, 6.55, 18.99], [-2.18, 4.37, 20.04], [-4.37, 6.55, 21.95], [-2.3, 4.45, 22.9], [0.02, 13.06, 24.7], [-2.2, 6.62, 24.45], [-4.37, 6.54, 26.19], [-1.68, 4.46, 26.96], [-4.37, 10.92, 7.93], [-2.19, 8.73, 8.85], [-4.38, 8.73, 10.41], [-2.19, 10.91, 10.41], [-4.37, 10.92, 11.94], [-2.18, 8.73, 12.95], [-4.37, 10.91, 14.86], [-2.18, 8.73, 15.91], [-4.37, 8.73, 17.45], [-2.18, 10.91, 17.45], [-4.37, 10.91, 18.99], [-2.18, 8.73, 20.04], [-4.37, 10.91, 21.95], [-2.26, 8.87, 23.02], [-4.34, 8.77, 24.64], [-2.11, 10.96, 24.84], [-4.49, 10.97, 26.0], [-1.28, 8.62, 27.77], [-4.37, 15.28, 7.93], [-2.19, 13.1, 8.85], [-4.38, 13.1, 10.41], [-2.19, 15.28, 10.41], [-4.37, 15.28, 11.94], [-2.18, 13.1, 12.95], [-4.37, 15.28, 14.86], [-2.18, 13.1, 15.91], [-4.37, 13.1, 17.45], [-2.18, 15.28, 17.45], [-4.37, 15.28, 18.99], [-2.18, 13.1, 20.04], [-4.37, 15.28, 21.95], [-2.11, 13.06, 23.08], [-4.35, 13.17, 24.54], [-2.2, 15.27, 24.54], [-4.44, 15.41, 25.88], [-2.65, 14.45, 27.84], [-0.01, 2.19, 7.93], [-6.56, 8.73, 8.85], [4.35, 8.73, 10.41], [-6.56, 10.91, 10.41], [-0.01, 2.18, 11.94], [-6.55, 8.73, 12.95], [0.0, 2.18, 14.86], [-6.55, 8.73, 15.91], [0.0, 0.0, 17.45], [-6.55, 10.91, 17.45], [0.0, 2.18, 18.99], [-6.55, 8.73, 20.04], [0.0, 2.18, 21.95], [-6.44, 8.71, 22.96], [-0.01, 0.08, 24.39], [-6.54, 11.0, 24.36], [0.05, 2.34, 25.71], [-6.87, 8.95, 27.03], [-0.01, 6.55, 7.93], [2.17, 4.37, 8.85], [-0.01, 4.36, 10.41], [2.17, 6.55, 10.41], [-0.01, 6.55, 11.94], [2.18, 4.37, 12.95], [-0.0, 6.55, 14.86], [2.18, 4.37, 15.91], [0.0, 4.37, 17.45], [2.18, 6.55, 17.45], [-0.0, 6.55, 18.99], [2.18, 4.37, 20.04], [-0.0, 6.55, 21.95], [-6.42, 13.13, 22.78], [0.05, 4.43, 24.22], [2.21, 6.64, 24.29], [0.03, 6.58, 25.64], [2.0, 5.52, 27.34], [-0.01, 10.92, 7.93], [2.17, 8.73, 8.85], [-0.01, 8.73, 10.41], [2.17, 10.91, 10.41], [-0.01, 10.92, 11.94], [2.18, 8.73, 12.95], [0.0, 10.91, 14.86], [2.18, 8.73, 15.91], [0.0, 8.73, 17.45], [2.18, 10.91, 17.45], [0.0, 10.91, 18.99], [2.18, 8.73, 20.04], [0.0, 10.91, 21.95], [2.21, 8.83, 22.79], [0.05, 8.82, 24.45], [-2.18, 2.21, 24.43], [0.22, 10.84, 26.14], [0.85, 2.71, 28.45], [-2.1, 8.14, 52.55], [-1.86, 14.49, 51.79], [-4.25, 5.76, 51.57], [-6.03, 7.76, 51.8], [-3.89, 8.24, 51.38], [-3.25, 10.25, 50.87], [-7.32, 8.34, 50.16], [-1.92, 13.33, 50.15], [-4.78, 11.02, 49.74], [-3.23, 7.32, 49.61], [-5.33, 9.06, 49.58], [-6.83, 6.86, 48.59], [4.24, 8.64, 48.53], [-2.99, 13.64, 48.44], [-4.39, 5.56, 48.0], [-4.84, 7.66, 47.99], [-3.06, 8.54, 47.18], [-3.66, 16.47, 46.83], [-6.04, 8.64, 46.61], [-2.21, 13.25, 46.56], [-6.01, 10.6, 46.09], [-4.0, 10.99, 45.7], [-4.63, 6.72, 45.45], [-2.56, 7.58, 45.31], [-3.15, 15.53, 44.93], [-6.18, 9.75, 44.22], [-5.84, 7.7, 44.13], [-3.37, 10.47, 43.66], [-3.91, 8.43, 43.53], [-3.34, 12.63, 43.51], [-7.31, 8.01, 42.57], [-5.28, 6.39, 42.55], [-1.45, 13.08, 42.42], [-3.35, 7.11, 41.95], [-4.47, 10.88, 41.87], [-3.14, 13.84, 41.15], [-6.63, 7.23, 40.77], [-4.56, 8.1, 40.63], [-6.65, 9.65, 40.38], [-4.64, 10.04, 39.99], [-4.07, 16.12, 39.52], [-3.16, 6.18, 39.48], [-2.63, 12.9, 39.25], [-6.16, 6.28, 38.89], [-4.38, 7.15, 38.1], [-4.8, 9.25, 38.09], [-3.35, 15.71, 37.6], [-7.63, 9.08, 37.53], [-2.38, 7.91, 37.52], [-3.96, 5.71, 36.48], [-5.98, 7.45, 36.47], [-5.9, 9.56, 36.39], [-3.0, 10.19, 35.91], [-1.96, 6.47, 35.89], [-1.63, 13.16, 35.11], [-5.17, 6.54, 34.74], [-3.18, 7.44, 34.52], [-5.18, 9.14, 34.48], [-3.12, 9.4, 34.07], [-2.62, 15.57, 33.6], [-3.18, 11.35, 33.5], [-7.0, 9.23, 33.31], [-4.64, 5.7, 32.82], [-3.3, 8.68, 32.19], [-2.96, 6.66, 32.19], [-6.27, 6.34, 31.53], [-2.39, 12.99, 31.57], [-6.25, 8.51, 31.56], [-4.4, 7.08, 30.32], [-4.12, 11.19, 30.58], [-4.51, 9.15, 30.52], [-7.68, 8.68, 30.0], [-2.97, 15.48, 29.79], [-6.08, 9.71, 29.11], [-3.7, 6.0, 28.71], [-2.83, 12.43, 28.51], [-0.64, 2.32, 52.55], [-0.4, 8.67, 51.79], [1.57, 8.67, 51.57], [-0.21, 10.67, 51.8], [1.93, 11.15, 51.38], [-1.8, 4.43, 50.87], [-1.5, 11.25, 50.16], [-0.47, 7.51, 50.15], [-3.32, 5.2, 49.74], [2.59, 10.23, 49.61], [0.5, 11.97, 49.58], [-1.01, 9.77, 48.59], [-3.03, 11.55, 48.53], [-1.54, 7.82, 48.44], [1.43, 8.47, 48.0], [0.98, 10.57, 47.99], [-1.6, 2.72, 47.18], [-2.2, 10.65, 46.83], [-0.22, 11.55, 46.61], [-0.76, 7.43, 46.56], [-4.56, 4.78, 46.09], [-2.54, 5.17, 45.7], [1.19, 9.63, 45.45], [-1.11, 1.76, 45.31], [-1.7, 9.71, 44.93], [-0.36, 12.66, 44.22], [-0.02, 10.61, 44.13], [-1.92, 4.65, 43.66], [-2.46, 2.61, 43.53], [-1.88, 6.81, 43.51], [-1.49, 10.92, 42.57], [0.54, 9.3, 42.55], [0.0, 7.26, 42.42], [2.47, 10.02, 41.95], [-3.02, 5.06, 41.87], [-1.68, 8.02, 41.15], [-0.81, 10.14, 40.77], [1.26, 11.01, 40.63], [-0.83, 12.56, 40.38], [-3.18, 4.22, 39.99], [-2.61, 10.3, 39.52], [2.66, 9.09, 39.48], [-1.17, 7.08, 39.25], [-0.34, 9.19, 38.89], [1.44, 10.06, 38.1], [-3.34, 3.43, 38.09], [-1.89, 9.88, 37.6], [-1.81, 11.99, 37.53], [-0.92, 2.09, 37.52], [1.86, 8.62, 36.48], [-0.16, 10.36, 36.47], [-0.08, 12.47, 36.39], [-1.54, 4.37, 35.91], [-0.51, 0.65, 35.89], [-0.18, 7.34, 35.11], [0.65, 9.45, 34.74], [2.64, 10.35, 34.52], [0.64, 12.05, 34.48], [-1.71, 3.6, 34.07], [-1.12, 9.82, 33.57], [-1.77, 5.57, 33.44], [-1.11, 12.19, 33.27], [1.15, 8.59, 32.75], [-1.66, 2.78, 32.19], [2.86, 9.41, 32.05], [-0.51, 9.35, 31.51], [-0.95, 7.3, 31.51], [-0.24, 11.5, 31.5], [1.6, 9.92, 30.31], [-2.44, 5.37, 30.72], [-2.75, 3.32, 30.43], [-1.64, 11.84, 29.92], [-1.64, 9.85, 29.8], [0.07, 12.71, 29.11], [2.36, 8.71, 28.8], [-1.66, 6.41, 28.37], [-3.55, 13.96, 52.55], [1.05, 2.85, 51.79], [-5.7, 11.58, 51.57], [1.24, 4.85, 51.8], [-5.34, 14.06, 51.38], [-4.71, 16.07, 50.87], [-0.04, 5.43, 50.16], [-7.74, 10.42, 50.15], [2.5, 8.11, 49.74], [-4.69, 13.14, 49.61], [1.95, 6.15, 49.58], [0.45, 3.95, 48.59], [-1.58, 5.73, 48.53], [-0.08, 1.99, 48.44], [-5.84, 11.38, 48.0], [-6.29, 13.48, 47.99], [-4.51, 14.36, 47.18], [-0.75, 4.83, 46.83], [1.23, 5.73, 46.61], [0.7, 1.61, 46.56], [1.26, 7.69, 46.09], [3.28, 8.08, 45.7], [-6.09, 12.54, 45.45], [-4.02, 13.4, 45.31], [-0.24, 3.89, 44.93], [1.1, 6.84, 44.22], [1.43, 4.79, 44.13], [-4.83, 16.29, 43.66], [-5.37, 14.25, 43.53], [-0.43, 0.99, 43.51], [-0.04, 5.1, 42.57], [-6.74, 12.21, 42.55], [-7.27, 10.17, 42.42], [-4.81, 12.94, 41.95], [2.8, 7.97, 41.87], [-0.22, 2.2, 41.15], [0.65, 4.32, 40.77], [-6.02, 13.92, 40.63], [0.62, 6.74, 40.38], [2.64, 7.13, 39.99], [-1.16, 4.48, 39.52], [-4.61, 12.0, 39.48], [0.28, 1.26, 39.25], [1.11, 3.37, 38.89], [-5.83, 12.97, 38.1], [2.48, 6.34, 38.09], [-0.44, 4.06, 37.6], [-0.36, 6.17, 37.53], [-3.83, 13.73, 37.52], [-5.42, 11.53, 36.48], [1.29, 4.54, 36.47], [1.38, 6.65, 36.39], [-4.45, 16.01, 35.91], [-3.42, 12.29, 35.89], [-7.45, 10.25, 35.11], [-6.62, 12.36, 34.74], [-4.64, 13.26, 34.52], [2.1, 6.23, 34.48], [-4.62, 15.23, 34.02], [0.3, 4.01, 33.69], [4.04, 8.44, 33.39], [0.3, 6.37, 33.24], [-6.21, 11.56, 32.69], [-4.84, 14.26, 32.1], [-4.36, 12.32, 32.27], [0.62, 3.4, 31.65], [0.39, 1.36, 31.39], [0.98, 5.48, 31.4], [-6.1, 13.05, 29.16], [3.42, 7.97, 30.64], [2.81, 5.97, 30.36], [-0.52, 5.94, 29.95], [-0.51, 3.88, 29.79], [1.2, 6.95, 29.09], [-4.75, 11.64, 28.56], [-0.07, 0.53, 28.41]], "relaxed_positions_A": [[-4.37, 6.55, 7.93], [-2.19, 4.37, 8.85], [-0.01, 13.1, 10.41], [-2.19, 6.55, 10.41], [-4.37, 6.55, 11.94], [-2.18, 4.37, 12.95], [-4.37, 6.55, 14.86], [-2.18, 4.37, 15.91], [0.0, 13.1, 17.45], [-2.18, 6.55, 17.45], [-4.37, 6.55, 18.99], [-2.18, 4.37, 20.04], [-4.37, 6.55, 21.95], [-2.33, 4.43, 22.97], [0.02, 13.05, 24.79], [-2.21, 6.6, 24.52], [-4.43, 6.58, 26.2], [-1.54, 4.39, 27.16], [-4.37, 10.92, 7.93], [-2.19, 8.73, 8.85], [-4.38, 8.73, 10.41], [-2.19, 10.91, 10.41], [-4.37, 10.92, 11.94], [-2.18, 8.73, 12.95], [-4.37, 10.91, 14.86], [-2.18, 8.73, 15.91], [-4.37, 8.73, 17.45], [-2.18, 10.91, 17.45], [-4.37, 10.91, 18.99], [-2.18, 8.73, 20.04], [-4.37, 10.91, 21.95], [-2.26, 8.85, 23.09], [-4.37, 8.76, 24.66], [-2.13, 10.92, 24.88], [-4.51, 10.94, 26.06], [-1.24, 8.61, 27.84], [-4.37, 15.28, 7.93], [-2.19, 13.1, 8.85], [-4.38, 13.1, 10.41], [-2.19, 15.28, 10.41], [-4.37, 15.28, 11.94], [-2.18, 13.1, 12.95], [-4.37, 15.28, 14.86], [-2.18, 13.1, 15.91], [-4.37, 13.1, 17.45], [-2.18, 15.28, 17.45], [-4.37, 15.28, 18.99], [-2.18, 13.1, 20.04], [-4.37, 15.28, 21.95], [-2.13, 13.04, 23.17], [-4.39, 13.15, 24.62], [-2.25, 15.26, 24.59], [-4.49, 15.41, 25.98], [-2.61, 14.44, 27.84], [-0.01, 2.19, 7.93], [-6.56, 8.73, 8.85], [4.35, 8.73, 10.41], [-6.56, 10.91, 10.41], [-0.01, 2.18, 11.94], [-6.55, 8.73, 12.95], [0.0, 2.18, 14.86], [-6.55, 8.73, 15.91], [0.0, 0.0, 17.45], [-6.55, 10.91, 17.45], [0.0, 2.18, 18.99], [-6.55, 8.73, 20.04], [0.0, 2.18, 21.95], [-6.48, 8.69, 23.02], [-0.05, 0.07, 24.46], [-6.57, 10.99, 24.41], [0.02, 2.32, 25.8], [-6.86, 8.95, 27.03], [-0.01, 6.55, 7.93], [2.17, 4.37, 8.85], [-0.01, 4.36, 10.41], [2.17, 6.55, 10.41], [-0.01, 6.55, 11.94], [2.18, 4.37, 12.95], [0.0, 6.55, 14.86], [2.18, 4.37, 15.91], [0.0, 4.37, 17.45], [2.18, 6.55, 17.45], [0.0, 6.55, 18.99], [2.18, 4.37, 20.04], [0.0, 6.55, 21.95], [-6.44, 13.12, 22.86], [0.02, 4.43, 24.3], [2.19, 6.62, 24.35], [0.02, 6.56, 25.76], [1.99, 5.48, 27.39], [-0.01, 10.92, 7.93], [2.17, 8.73, 8.85], [-0.01, 8.73, 10.41], [2.17, 10.91, 10.41], [-0.01, 10.92, 11.94], [2.18, 8.73, 12.95], [0.0, 10.91, 14.86], [2.18, 8.73, 15.91], [0.0, 8.73, 17.45], [2.18, 10.91, 17.45], [0.0, 10.91, 18.99], [2.18, 8.73, 20.04], [0.0, 10.91, 21.95], [2.19, 8.81, 22.85], [0.05, 8.79, 24.51], [-2.19, 2.2, 24.49], [0.21, 10.79, 26.24], [0.91, 2.66, 28.51], [-2.11, 8.14, 52.58], [-1.87, 14.49, 51.82], [-4.26, 5.76, 51.59], [-6.04, 7.76, 51.83], [-3.9, 8.24, 51.41], [-3.26, 10.25, 50.89], [-7.32, 8.34, 50.19], [-1.93, 13.33, 50.18], [-4.79, 11.03, 49.77], [-3.24, 7.32, 49.64], [-5.33, 9.06, 49.61], [-6.84, 6.86, 48.62], [4.24, 8.64, 48.56], [-3.0, 13.64, 48.47], [-4.4, 5.56, 48.03], [-4.84, 7.66, 48.02], [-3.07, 8.54, 47.21], [-3.67, 16.47, 46.86], [-6.05, 8.64, 46.63], [-2.22, 13.25, 46.59], [-6.02, 10.6, 46.12], [-4.01, 10.99, 45.72], [-4.64, 6.72, 45.48], [-2.57, 7.58, 45.34], [-3.16, 15.53, 44.96], [-6.19, 9.75, 44.24], [-5.85, 7.7, 44.16], [-3.38, 10.47, 43.68], [-3.92, 8.43, 43.56], [-3.34, 12.63, 43.54], [-7.32, 8.01, 42.6], [-5.29, 6.39, 42.58], [-1.46, 13.08, 42.45], [-3.36, 7.11, 41.98], [-4.48, 10.88, 41.89], [-3.14, 13.84, 41.17], [-6.64, 7.23, 40.8], [-4.57, 8.1, 40.66], [-6.66, 9.65, 40.41], [-4.65, 10.04, 40.02], [-4.08, 16.12, 39.55], [-3.17, 6.18, 39.5], [-2.63, 12.9, 39.28], [-6.17, 6.28, 38.92], [-4.39, 7.15, 38.13], [-4.81, 9.25, 38.11], [-3.36, 15.71, 37.63], [-7.64, 9.08, 37.56], [-2.39, 7.91, 37.55], [-3.97, 5.71, 36.51], [-5.99, 7.45, 36.49], [-5.91, 9.56, 36.42], [-3.0, 10.19, 35.94], [-1.97, 6.47, 35.92], [-1.64, 13.16, 35.14], [-5.18, 6.54, 34.77], [-3.19, 7.44, 34.55], [-5.19, 9.14, 34.51], [-3.12, 9.4, 34.08], [-2.63, 15.54, 33.61], [-3.22, 11.34, 33.54], [-7.01, 9.27, 33.3], [-4.65, 5.69, 32.85], [-3.31, 8.63, 32.21], [-2.95, 6.61, 32.19], [-6.28, 6.31, 31.55], [-2.4, 12.96, 31.57], [-6.28, 8.47, 31.58], [-4.35, 7.02, 30.39], [-4.15, 11.14, 30.63], [-4.53, 9.11, 30.54], [-7.71, 8.65, 29.99], [-3.0, 15.43, 29.79], [-6.06, 9.65, 29.11], [-3.73, 6.02, 28.69], [-2.78, 12.43, 28.54], [-0.65, 2.32, 52.58], [-0.41, 8.67, 51.82], [1.57, 8.67, 51.59], [-0.22, 10.67, 51.83], [1.92, 11.15, 51.41], [-1.8, 4.43, 50.89], [-1.5, 11.25, 50.19], [-0.48, 7.51, 50.18], [-3.33, 5.2, 49.77], [2.58, 10.23, 49.64], [0.49, 11.97, 49.61], [-1.02, 9.77, 48.62], [-3.04, 11.55, 48.56], [-1.55, 7.82, 48.47], [1.42, 8.47, 48.03], [0.98, 10.57, 48.02], [-1.61, 2.72, 47.21], [-2.21, 10.65, 46.86], [-0.23, 11.55, 46.63], [-0.77, 7.43, 46.59], [-4.56, 4.78, 46.12], [-2.55, 5.17, 45.72], [1.18, 9.63, 45.48], [-1.12, 1.76, 45.34], [-1.7, 9.71, 44.96], [-0.37, 12.66, 44.24], [-0.03, 10.61, 44.16], [-1.93, 4.65, 43.68], [-2.46, 2.61, 43.56], [-1.89, 6.81, 43.54], [-1.5, 10.92, 42.6], [0.53, 9.3, 42.58], [-0.0, 7.26, 42.45], [2.46, 10.03, 41.98], [-3.03, 5.06, 41.89], [-1.69, 8.02, 41.17], [-0.82, 10.14, 40.8], [1.25, 11.01, 40.66], [-0.84, 12.56, 40.41], [-3.19, 4.22, 40.02], [-2.62, 10.3, 39.55], [2.65, 9.09, 39.5], [-1.18, 7.08, 39.28], [-0.35, 9.19, 38.92], [1.44, 10.06, 38.13], [-3.35, 3.43, 38.11], [-1.9, 9.89, 37.63], [-1.82, 11.99, 37.56], [-0.93, 2.09, 37.55], [1.85, 8.62, 36.51], [-0.17, 10.36, 36.49], [-0.09, 12.47, 36.42], [-1.55, 4.37, 35.94], [-0.52, 0.65, 35.92], [-0.19, 7.34, 35.14], [0.65, 9.45, 34.77], [2.63, 10.35, 34.55], [0.63, 12.05, 34.51], [-1.71, 3.59, 34.09], [-1.12, 9.82, 33.61], [-1.77, 5.56, 33.51], [-1.12, 12.18, 33.27], [1.17, 8.57, 32.8], [-1.64, 2.76, 32.21], [2.87, 9.39, 32.05], [-0.45, 9.34, 31.52], [-0.96, 7.3, 31.55], [-0.2, 11.49, 31.52], [1.61, 9.89, 30.33], [-2.38, 5.3, 30.8], [-2.69, 3.29, 30.42], [-1.57, 11.83, 29.92], [-1.64, 9.82, 29.84], [0.11, 12.75, 29.15], [2.3, 8.75, 28.68], [-1.68, 6.41, 28.44], [-3.56, 13.96, 52.58], [1.04, 2.85, 51.82], [-5.71, 11.58, 51.59], [1.23, 4.85, 51.83], [-5.35, 14.06, 51.41], [-4.71, 16.07, 50.89], [-0.05, 5.43, 50.19], [-7.75, 10.42, 50.18], [2.49, 8.11, 49.77], [-4.7, 13.14, 49.64], [1.94, 6.15, 49.61], [0.44, 3.95, 48.62], [-1.58, 5.73, 48.56], [-0.09, 2.0, 48.47], [-5.85, 11.38, 48.03], [-6.3, 13.48, 48.02], [-4.52, 14.36, 47.21], [-0.76, 4.83, 46.86], [1.23, 5.73, 46.63], [0.69, 1.61, 46.59], [1.26, 7.69, 46.12], [3.27, 8.08, 45.72], [-6.1, 12.54, 45.48], [-4.03, 13.4, 45.34], [-0.25, 3.89, 44.96], [1.09, 6.84, 44.24], [1.42, 4.79, 44.16], [-4.84, 16.29, 43.68], [-5.37, 14.25, 43.56], [-0.43, 0.99, 43.54], [-0.05, 5.1, 42.6], [-6.75, 12.21, 42.58], [-7.28, 10.17, 42.45], [-4.81, 12.94, 41.98], [2.79, 7.97, 41.89], [-0.23, 2.2, 41.17], [0.64, 4.32, 40.8], [-6.03, 13.92, 40.66], [0.61, 6.74, 40.41], [2.63, 7.13, 40.02], [-1.17, 4.48, 39.55], [-4.62, 12.0, 39.5], [0.28, 1.26, 39.28], [1.1, 3.37, 38.92], [-5.84, 12.97, 38.13], [2.47, 6.34, 38.11], [-0.45, 4.06, 37.63], [-0.36, 6.17, 37.56], [-3.84, 13.74, 37.55], [-5.42, 11.53, 36.51], [1.28, 4.54, 36.49], [1.37, 6.65, 36.42], [-4.46, 16.01, 35.94], [-3.43, 12.29, 35.92], [-7.46, 10.25, 35.14], [-6.63, 12.36, 34.77], [-4.65, 13.26, 34.55], [2.09, 6.23, 34.51], [-4.62, 15.22, 34.03], [0.3, 4.01, 33.71], [4.03, 8.44, 33.43], [0.3, 6.38, 33.26], [-6.2, 11.54, 32.74], [-4.85, 14.25, 32.12], [-4.36, 12.31, 32.25], [0.6, 3.4, 31.65], [0.42, 1.34, 31.43], [0.98, 5.47, 31.44], [-6.09, 13.01, 29.22], [3.42, 7.96, 30.65], [2.82, 5.99, 30.36], [-0.51, 5.95, 29.98], [-0.5, 3.87, 29.75], [1.21, 6.92, 29.14], [-4.7, 11.63, 28.57], [-0.08, 0.57, 28.45]], "largest_force_eV_per_A": 0.041}, "notes_on_the_results": {"warnings": ["The slab of In₄Sn₃O₁₂ carries a field, by which its levels are put 0.33 eV lower at the interface than in its middle. The values are less sure for that.", "In₄Sn₃O₁₂'s bare levels, and so the dipole, are those of its partly filled plane, and may be far from a real surface's. So may the line-up, where the crystals hardly bond.", "In r²SCAN's narrower gaps the two crystals' bands overlap, so charge that passes between them may make the offsets too small.", "The joined cell has rearranged, moving an atom of Na in NaMgAs by 4.3 Å and an atom of O in In₄Sn₃O₁₂ by 1.4 Å, and another search could end elsewhere.", "The crystals have begun to react or mix, and the values include that. These atoms have lost at least half of their shortest bonds to their own crystal, and are bonded to the other: 2 Na of NaMgAs (from As to O) and 1 O of In₄Sn₃O₁₂ (from In to Na)."]}, "run_times": ["structure search with the learned potential PET-MAD and D3 (336 atoms): 1,680 s on 16 vCPUs (AMD EPYC).", "r²SCAN+rVV10 potentials and edges of a bulk crystal in our DFT code, 2 runs (6 to 38 atoms): 4 to 14 s each on 16 vCPUs (AMD EPYC).", "HSE06 band edges of a bulk crystal in our DFT code (6 atoms): 12 s on 16 vCPUs (AMD EPYC).", "HSE06 band edges of a bulk crystal in our DFT code (38 atoms): 17 s on 60 vCPUs (AMD EPYC).", "r²SCAN+rVV10 relaxation of a slab in our DFT code, 7 runs (108 to 336 atoms): 129 to 1,861 s each on 16 vCPUs (AMD EPYC).", "r²SCAN+rVV10 single point of a slab in our DFT code, 7 runs (108 to 336 atoms): 54 to 630 s each on 16 vCPUs (AMD EPYC, Intel Xeon).", "HSE06 band edges of NaMgAs, at listed points and over the zone, in our DFT code (6 atoms): 10 s on 16 vCPUs (AMD EPYC).", "HSE06 band edges of In₄Sn₃O₁₂, at listed points and over the zone, in our DFT code (38 atoms): 38 s on 16 vCPUs (AMD EPYC)."]}